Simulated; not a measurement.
{"reaction": "HfCpCl3 + Si(O)(OSiH3)2 → Hf(OSi(OSiH3)2(cyclo[CHCHCHCHCH]))Cl3", "site": "Si(O)(OSiH3)2 stands for a silanone, which is an Si=O. The surface is silica.", "what": "Addition across Si=O. It breaks Hf–C, and makes Hf–O and Si–C.", "abbreviations": {"Cp": "cyclopentadienyl, C5H5"}, "about": "In area-selective deposition, unwanted growth often starts at a few sites or flaws of the surface that should stay bare. This is one first reaction at such a site, of a precursor, a fragment of one, an inhibitor, a co-reactant or a by-product. The second reactant is a small molecule that stands for one site of a surface, and its other groups only cap the bonds that would go on into the solid. It's free in the gas, so it lacks the solid's stiffness, crowding and neighbouring sites, and a cap that bends round and binds can set a value or a trend. Each molecule is taken as a monomer, though some dimerise, as many of Al's do. The entropies and rates are those of two free molecules, so they don't give a chance of sticking to a surface. The reaction was listed by rule, so the same pair may react faster in another way, and its molecules may never have been made. A complex may be held by a cap, and needn't be the lowest. Formulas show which atoms were joined at the start, and no multiple bonds.", "method": {"program": "PySCF 2.15.1, in Gaussian basis sets with density fitting. Elements beyond Kr have scalar-relativistic core potentials, and lighter ones no relativity.", "search": "The learned potential OrbMol-v2 searched each molecule's shapes, conformers and spins. It sought the path from random guesses with the bonds half made, and by drawing the free molecules together, and followed each saddle down on both sides. Isomers of one complex are taken to interconvert freely.", "structures": "The lowest few forms of each molecule and the lowest path's saddles were relaxed in ωB97X-D3(BJ), in def2-TZVP with def2-SVP on C and H. So were that path's intermediates, and the reactants' complex and the deepest one where the potential binds them by over 34 kJ/mol, in one whole spin. That functional also gave the harmonic vibrations (by finite differences), the dipoles, the Mayer bond orders and the Hirshfeld charges, whose free atoms are spherical, spin-restricted Hartree–Fock ones.", "energies": "Single points on those structures in def2-TZVPD, with no counterpoise correction. ωB97M-V is the main method, and each molecule has the spin that is lowest in it. Open shells are unrestricted, and so is a singlet saddle, pair's complex or molecule with a partly filled d shell, where ωB97X-D3(BJ) finds that lower. Those states were tested for stability only in that functional, from which the others start. The d⁰ molecules of Cr, Ru and Os were tested too, unless a doubt says otherwise, but are taken as open shells only where all four functionals prefer that by 8 kJ/mol or more, since exact exchange favours it. Other singlet molecules are restricted and untested. r²SCAN has no exact exchange, and usually puts barriers too low. Spin–orbit coupling is left out, but for the levels of free O, OH and halogen atoms, which are from separate first-order PBE0 runs in our DFT code.", "thermal_terms": "Ideal gases at 1 bar, of rigid rotors with unscaled harmonic vibrations, each in one conformer. The entropy of modes under about 100 cm⁻¹ is damped by Grimme's formula. All the methods share these terms.", "rates": "Transition-state theory from the free reactants over each saddle, with Eckart's tunnelling. That is in series with their meeting, as hard spheres 5 Å across, and with the products' parting, by detailed balance with such a meeting (or for a single product, with its falling apart at kT/h). They're forward rates, in the limit of high pressure, with any complex in a steady state. An error of 10 kJ/mol changes one eightfold at 300 °C. The shared entropies' error can be tenfold too, and isn't in the spread."}, "known_errors": ["Against measurements on small molecules, ωB97M-V missed three of our five marks. Its reaction enthalpies are off by 7 kJ/mol on average (8%) in 27 cases with no transition metal, which passed, and by 20 (24%) in 14 with one, which missed. Its 16 rates of abstraction are off threefold on average, which passed. Its 12 other rates are off twentyfold, and their changes between like cases by 106%, which missed. The worst are its only two of transition metals: Ti(NMe2)4 with NH3 is ten million times too slow, for no known reason, and Fe(CO)4 with H2, which changes spin, 20,000 times too fast. Its 20 activation energies are off by 7 kJ/mol (42%), which missed. In that order CCSD(T), which lacks that Ti case, is off by 6%, 16%, elevenfold, eightfold and 21%. Four more cases have no calculated rate. Nearly all the rates are of silanes and germanes, and none is of Mo, W, Ru, Rh or Ir, nor of an exchange between centres, a silylation, an addition to an oxo or a transfer of O.", "In 47 random cases with a rate, most of them small, a separate search from other random starts gave one over ten times higher in 1 (2%), by 300,000 times, and over ten times lower in 2.", "DFT refines only the potential's lowest saddle for a stage, unless that fails. ", "No site's model was checked against a measurement on a surface. So a small difference between two sites may be chance."], "molecules": {"HfCpCl3": {"spin": "singlet", "reacting_bonds": ["Hf–C 2.47 Å, order 0.37; summed over that group's 5 donor atoms, 1.82"], "charges_e": ["Hf +0.56"], "dipole_D": 4.32, "symmetry_number": 1}, "Si(O)(OSiH3)2": {"spin": "singlet", "dipole_D": 2.97, "symmetry_number": 2}, "Hf(OSi(OSiH3)2(cyclo[CHCHCHCHCH]))Cl3": {"spin": "singlet", "reacting_bonds": ["Hf–O 1.93 Å, order 1.05", "Si–C 1.88 Å, order 0.95"], "charges_e": ["Hf +0.67", "Si +0.56"], "dipole_D": 3.51, "symmetry_number": 1}}, "the_parted_bond_in_the_product": "Hf–C 3.05 Å, order 0.17; summed over that group's 5 donor atoms, 0.29", "reaction_enthalpy_at_298_K_kJ_mol": {"ωB97M-V": -224.9, "PW6B95-D3(BJ)": -219.5, "PBE0-D3(BJ)": -228.3, "r²SCAN-D4": -226.2, "range": "8.8 kJ/mol, 4% of their mean size", "signs": "agree"}, "of_which_zero_point_kJ_mol": 3.2, "reaction_entropy_at_298_K_J_mol_K": -198.6, "ωB97M-V_reaction_free_energy_at_1_bar_kJ_mol": {"100 °C": -150.0, "200 °C": -129.2, "300 °C": -108.4, "400 °C": -87.7}, "paths": [{"whole_spin": "singlet", "tries": 88, "path": "The lowest found. A lower one may exist.", "stages": [{"no_barrier": "On the potential the free reactants can fall together into the product with no barrier. ωB97X-D3(BJ) single points at 21 places on that approach, from +3 to -239 kJ/mol over those molecules in their lowest spins, show none over 4 kJ/mol, though one between two of them wouldn't show, and that functional and basis tend to bind more than ωB97M-V does."}]}], "rates": {"no_saddle": "The methods enter only by the reaction's free energy, so their agreement says nothing of the rate's error.", "°C": [100, 200, 300, 400], "log10_rate_constant_cm3_per_molecule_and_s": {"hard spheres": [-9.7, -9.6, -9.6, -9.5]}, "ωB97M-V_log10_chance_per_collision": [0.0, 0.0, 0.0, 0.0], "ωB97M-V_limited_at_300_°C_by": "the reactants' meeting, so this is only a ceiling, and the need to line up can make the real rate far lower"}, "doubts": ["Some of these results are doubtful; see the notes after them."], "notes_on_the_results": {"doubts": ["In the product the new group has bent back and binds the metal again (Hf–C 3.05 Å, order 0.17), which lowers its enthalpy and entropy. A surface may not allow that, unless it's by a neighbouring group of the site itself."]}, "run_times": ["search over shapes, conformers and spins, with the learned potential OrbMol-v2, 2 runs (12 to 14 atoms): 47 to 55 s each on 4 vCPUs (AMD EPYC).", "ωB97X-D3(BJ) relaxations and vibrations, and single points in four functionals, in PySCF, 2 runs (12 to 14 atoms): 532 to 1,043 s each on 8 vCPUs (AMD EPYC).", "search over shapes, conformers and spins, with the learned potential OrbMol-v2 (26 atoms): 155 s on 16 vCPUs (AMD EPYC).", "ωB97X-D3(BJ) relaxations and vibrations, and single points in four functionals, in PySCF (26 atoms): 4,114 s on 32 vCPUs (AMD EPYC).", "search for a reaction's path, with the learned potential OrbMol-v2 (26 atoms): 923 s on 16 vCPUs (AMD EPYC).", "ωB97X-D3(BJ) single points along a path, in PySCF (26 atoms): 996 s on 32 vCPUs (AMD EPYC).", "ωB97X-D3(BJ) relaxation of a complex, in PySCF (26 atoms): 3,042 s on 32 vCPUs (AMD EPYC)."]}